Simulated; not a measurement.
{"series": "Selective deposition: Hf(OiPr)₄ [tetraisopropoxohafnium] on a layer of each inhibitor on bare Ru(0001)", "what_changes": "the inhibitor", "about": "These values are gathered from the members' own records, and the series may have further members that aren't given here. A pair of members is compared in the methods that have both. The methods disagree on it if two put it in opposite orders, each by more than any stated margin, and it's otherwise too close to tell if one is within that margin. Signs are counted likewise. A percentage is null where the mean size is within the margin. Agreement between methods doesn't show that they're right.", "quantities": [{"quantity": "the whole precursor's adsorption energy on the full layer, in eV", "methods_and_checks": ["Plane-wave PAW DFT on slabs in the DFT code. Learned potentials proposed the structures, r²SCAN+rVV10 converged them, and any other method is a single point on those. Energies have no zero-point terms. Each member has the fastest of its searched reactions, by transition-state theory at 250 °C and 10 Pa, so the sort can change along the series. A product can fall back until its by-product leaves, or until a further step uses it up, which is assumed to take a second. An H atom that splits off an arriving molecule on a metal is assumed not to return. The layer is one packing in a small periodic cell, on an ideal slab, and a missing molecule repeats in every cell. A real layer has a range of gaps, and boundaries and dirt, and can spread aside to make room. A co-reactant can also change it, as by hydrolysing a silane's remaining ligands. So these numbers don't say whether a real film grows. No barrier in a layer has been checked against a measurement. Forty cases on layers were searched again, from another seed and with twice the effort. In r²SCAN+rVV10, 76 bound states moved by 0.06 eV on average (5% of the binding), and three were lower by 0.2 to 0.9 eV. 126 reactions' tops moved by 0.15 eV (13% of their mean distance from the gas's level): 12 were lower by 0.2 to 1.3 eV, and 14 higher by 0.2 to 1.0. So the fastest rate at 250 °C moved over a hundredfold on 17 of 75 faces. Both searches share their potentials and their rules for sites, and can miss the same path. These are calculated steps on ideal slabs, and no forecast of whether or where a film grows, even where the methods agree. A rule that we built on such steps called 22 of 50 published cases of selective deposition rightly (44%), where always saying “no selectivity” gets 25."], "members": [{"member": "BuSH [butanethiol]", "r²SCAN+rVV10": -0.85, "rev-vdW-DF2": -0.72, "optB88-vdW": -1.12}, {"member": "SiMe₃(NMe₂) [(dimethylamino)trimethylsilane]", "r²SCAN+rVV10": -0.86, "rev-vdW-DF2": -0.75, "optB88-vdW": -1.11}, {"member": "aniline", "r²SCAN+rVV10": -2.11, "rev-vdW-DF2": -1.6, "optB88-vdW": -2.01}], "agreement": {"margin": 0.1, "all methods": {"on_each_member's_sign": {"agree": 3, "disagree": 0}, "on_each_pair's_order": {"agree": 2, "disagree": 0, "too_close_to_tell": 1}}, "rev-vdW-DF2 against r²SCAN+rVV10": {"on_each_member's_sign": {"agree": 3, "disagree": 0}, "on_each_pair's_order": {"agree": 2, "disagree": 0, "too_close_to_tell": 1}, "mean_difference": 0.25, "mean_absolute_difference_as_percent_of_the_mean_size": 19.6, "mean_absolute_difference_in_changes_between_members_as_percent_of_their_mean_size": 31.7}, "optB88-vdW against r²SCAN+rVV10": {"on_each_member's_sign": {"agree": 3, "disagree": 0}, "on_each_pair's_order": {"agree": 2, "disagree": 0, "too_close_to_tell": 1}, "mean_difference": -0.14, "mean_absolute_difference_as_percent_of_the_mean_size": 16.2, "mean_absolute_difference_in_changes_between_members_as_percent_of_their_mean_size": 29.4}}}, {"quantity": "the energy of the fastest reaction's top on the full layer, from the reactants, in eV", "methods_and_checks": ["Plane-wave PAW DFT on slabs in the DFT code. Learned potentials proposed the structures, r²SCAN+rVV10 converged them, and any other method is a single point on those. Energies have no zero-point terms. Each member has the fastest of its searched reactions, by transition-state theory at 250 °C and 10 Pa, so the sort can change along the series. A product can fall back until its by-product leaves, or until a further step uses it up, which is assumed to take a second. An H atom that splits off an arriving molecule on a metal is assumed not to return. The layer is one packing in a small periodic cell, on an ideal slab, and a missing molecule repeats in every cell. A real layer has a range of gaps, and boundaries and dirt, and can spread aside to make room. A co-reactant can also change it, as by hydrolysing a silane's remaining ligands. So these numbers don't say whether a real film grows. No barrier in a layer has been checked against a measurement. Forty cases on layers were searched again, from another seed and with twice the effort. In r²SCAN+rVV10, 76 bound states moved by 0.06 eV on average (5% of the binding), and three were lower by 0.2 to 0.9 eV. 126 reactions' tops moved by 0.15 eV (13% of their mean distance from the gas's level): 12 were lower by 0.2 to 1.3 eV, and 14 higher by 0.2 to 1.0. So the fastest rate at 250 °C moved over a hundredfold on 17 of 75 faces. Both searches share their potentials and their rules for sites, and can miss the same path. These are calculated steps on ideal slabs, and no forecast of whether or where a film grows, even where the methods agree. A rule that we built on such steps called 22 of 50 published cases of selective deposition rightly (44%), where always saying “no selectivity” gets 25."], "members": [{"member": "BuSH [butanethiol]", "note": "Hf(OiPr)₄ → C₁₂H₂₇HfO₄* + H*, by C–H scission. Its top is a constrained structure, and no saddle. Somewhere on its path inhibitors have moved across the face, with no barrier calculated for that.", "r²SCAN+rVV10": 2.81, "rev-vdW-DF2": 3.35, "optB88-vdW": 2.93}, {"member": "SiMe₃(NMe₂) [(dimethylamino)trimethylsilane]", "note": "Hf(OiPr)₄ → C₁₂H₂₇HfO₄* + H*, by C–H scission. Somewhere on its path inhibitors have moved across the face, with no barrier calculated for that.", "r²SCAN+rVV10": -0.02, "rev-vdW-DF2": 0.22, "optB88-vdW": -0.19}, {"member": "aniline", "note": "Hf(OiPr)₄ → C₁₂H₂₇HfO₄* + H*, by C–H scission.", "r²SCAN+rVV10": -1.15, "rev-vdW-DF2": -0.66, "optB88-vdW": -0.96}], "agreement": {"margin": 0.1, "all methods": {"on_each_member's_sign": {"agree": 2, "disagree": 1}, "on_each_pair's_order": {"agree": 3, "disagree": 0}}, "rev-vdW-DF2 against r²SCAN+rVV10": {"on_each_member's_sign": {"agree": 2, "disagree": 0, "too_close_to_tell": 1}, "on_each_pair's_order": {"agree": 3, "disagree": 0}, "mean_difference": 0.423, "mean_absolute_difference_as_percent_of_the_mean_size": 31.9, "mean_absolute_difference_in_changes_between_members_as_percent_of_their_mean_size": 7.6}, "optB88-vdW against r²SCAN+rVV10": {"on_each_member's_sign": {"agree": 2, "disagree": 0, "too_close_to_tell": 1}, "on_each_pair's_order": {"agree": 3, "disagree": 0}, "mean_difference": 0.0467, "mean_absolute_difference_as_percent_of_the_mean_size": 12.1, "mean_absolute_difference_in_changes_between_members_as_percent_of_their_mean_size": 9.1}}}, {"quantity": "the whole precursor's adsorption energy on the layer with one molecule missing, in eV", "methods_and_checks": ["Plane-wave PAW DFT on slabs in the DFT code. Learned potentials proposed the structures, r²SCAN+rVV10 converged them, and any other method is a single point on those. Energies have no zero-point terms. Each member has the fastest of its searched reactions, by transition-state theory at 250 °C and 10 Pa, so the sort can change along the series. A product can fall back until its by-product leaves, or until a further step uses it up, which is assumed to take a second. An H atom that splits off an arriving molecule on a metal is assumed not to return. The layer is one packing in a small periodic cell, on an ideal slab, and a missing molecule repeats in every cell. A real layer has a range of gaps, and boundaries and dirt, and can spread aside to make room. A co-reactant can also change it, as by hydrolysing a silane's remaining ligands. So these numbers don't say whether a real film grows. No barrier in a layer has been checked against a measurement. Forty cases on layers were searched again, from another seed and with twice the effort. In r²SCAN+rVV10, 76 bound states moved by 0.06 eV on average (5% of the binding), and three were lower by 0.2 to 0.9 eV. 126 reactions' tops moved by 0.15 eV (13% of their mean distance from the gas's level): 12 were lower by 0.2 to 1.3 eV, and 14 higher by 0.2 to 1.0. So the fastest rate at 250 °C moved over a hundredfold on 17 of 75 faces. Both searches share their potentials and their rules for sites, and can miss the same path. These are calculated steps on ideal slabs, and no forecast of whether or where a film grows, even where the methods agree. A rule that we built on such steps called 22 of 50 published cases of selective deposition rightly (44%), where always saying “no selectivity” gets 25."], "members": [{"member": "BuSH [butanethiol]", "r²SCAN+rVV10": -1.04, "rev-vdW-DF2": -0.85, "optB88-vdW": -1.38}, {"member": "SiMe₃(NMe₂) [(dimethylamino)trimethylsilane]", "r²SCAN+rVV10": -2.28, "rev-vdW-DF2": -1.57, "optB88-vdW": -1.96}, {"member": "aniline", "r²SCAN+rVV10": -2.79, "rev-vdW-DF2": -2.09, "optB88-vdW": -2.39}], "agreement": {"margin": 0.1, "all methods": {"on_each_member's_sign": {"agree": 3, "disagree": 0}, "on_each_pair's_order": {"agree": 3, "disagree": 0}}, "rev-vdW-DF2 against r²SCAN+rVV10": {"on_each_member's_sign": {"agree": 3, "disagree": 0}, "on_each_pair's_order": {"agree": 3, "disagree": 0}, "mean_difference": 0.533, "mean_absolute_difference_as_percent_of_the_mean_size": 26.2, "mean_absolute_difference_in_changes_between_members_as_percent_of_their_mean_size": 29.7}, "optB88-vdW against r²SCAN+rVV10": {"on_each_member's_sign": {"agree": 3, "disagree": 0}, "on_each_pair's_order": {"agree": 3, "disagree": 0}, "mean_difference": 0.127, "mean_absolute_difference_as_percent_of_the_mean_size": 17.3, "mean_absolute_difference_in_changes_between_members_as_percent_of_their_mean_size": 42.3}}}, {"quantity": "the energy of the fastest reaction's top on the layer with one molecule missing, from the reactants, in eV", "methods_and_checks": ["Plane-wave PAW DFT on slabs in the DFT code. Learned potentials proposed the structures, r²SCAN+rVV10 converged them, and any other method is a single point on those. Energies have no zero-point terms. Each member has the fastest of its searched reactions, by transition-state theory at 250 °C and 10 Pa, so the sort can change along the series. A product can fall back until its by-product leaves, or until a further step uses it up, which is assumed to take a second. An H atom that splits off an arriving molecule on a metal is assumed not to return. The layer is one packing in a small periodic cell, on an ideal slab, and a missing molecule repeats in every cell. A real layer has a range of gaps, and boundaries and dirt, and can spread aside to make room. A co-reactant can also change it, as by hydrolysing a silane's remaining ligands. So these numbers don't say whether a real film grows. No barrier in a layer has been checked against a measurement. Forty cases on layers were searched again, from another seed and with twice the effort. In r²SCAN+rVV10, 76 bound states moved by 0.06 eV on average (5% of the binding), and three were lower by 0.2 to 0.9 eV. 126 reactions' tops moved by 0.15 eV (13% of their mean distance from the gas's level): 12 were lower by 0.2 to 1.3 eV, and 14 higher by 0.2 to 1.0. So the fastest rate at 250 °C moved over a hundredfold on 17 of 75 faces. Both searches share their potentials and their rules for sites, and can miss the same path. These are calculated steps on ideal slabs, and no forecast of whether or where a film grows, even where the methods agree. A rule that we built on such steps called 22 of 50 published cases of selective deposition rightly (44%), where always saying “no selectivity” gets 25."], "members": [{"member": "BuSH [butanethiol]", "note": "Hf(OiPr)₄ → C₁₂H₂₇HfO₄* + H*, by C–H scission.", "r²SCAN+rVV10": 0.15, "rev-vdW-DF2": 0.53, "optB88-vdW": 0.01}, {"member": "SiMe₃(NMe₂) [(dimethylamino)trimethylsilane]", "note": "Hf(OiPr)₄ → C₁₂H₂₇HfO₄* + H*, by C–H scission.", "r²SCAN+rVV10": -1.39, "rev-vdW-DF2": -0.74, "optB88-vdW": -1.11}, {"member": "aniline", "note": "Hf(OiPr)₄ → C₁₂H₂₇HfO₄* + H*, by C–H scission.", "r²SCAN+rVV10": -1.88, "rev-vdW-DF2": -1.25, "optB88-vdW": -1.47}], "agreement": {"margin": 0.1, "all methods": {"on_each_member's_sign": {"agree": 2, "disagree": 0, "too_close_to_tell": 1}, "on_each_pair's_order": {"agree": 3, "disagree": 0}}, "rev-vdW-DF2 against r²SCAN+rVV10": {"on_each_member's_sign": {"agree": 3, "disagree": 0}, "on_each_pair's_order": {"agree": 3, "disagree": 0}, "mean_difference": 0.553, "mean_absolute_difference_as_percent_of_the_mean_size": 48.5, "mean_absolute_difference_in_changes_between_members_as_percent_of_their_mean_size": 13.3}, "optB88-vdW against r²SCAN+rVV10": {"on_each_member's_sign": {"agree": 2, "disagree": 0, "too_close_to_tell": 1}, "on_each_pair's_order": {"agree": 3, "disagree": 0}, "mean_difference": 0.183, "mean_absolute_difference_as_percent_of_the_mean_size": 24.3, "mean_absolute_difference_in_changes_between_members_as_percent_of_their_mean_size": 27.1}}}]}